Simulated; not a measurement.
{"property": "nucleation of a metal on a surface: a small cluster, flat against heaped", "metal": "Ag", "atoms": 2, "substrate": "TiN(111), with a full layer of O in the places of the next N", "series": ["Ag clusters on TiN(111), with a full layer of O in the places of the next N, by the number of atoms", "Clusters of 2 atoms on TiN(111), with a full layer of O in the places of the next N, by the metal", "Clusters of 2 Ag atoms, by the substrate"], "slab": "The slab was cut from the bulk crystal, with 7 atomic layers, of which 4 are Ti. The lowest 3 are held at the bulk's places. A held layer of O covers its back. Its cell has 108 atoms. The full, ordered layer is an idealised ending.", "method": "Plane-wave PAW DFT, with a dipole correction, a 3×3 k-mesh and 0.15 eV of Gaussian smearing, from which the energies are extrapolated to none. r²SCAN+rVV10 (cutoff 570 eV) chose the structures. RPBE (510 eV) and PBEsol (510 eV) relaxed those again wherever they give a value, with no wider search. All are on r²SCAN+rVV10's lattice. In the DFT code each final energy had a search for lower electronic states with collinear spins, which doesn't try every magnetic order. There is no spin–orbit, zero-point or thermal term, and no vibrations were calculated. The free atom is in each method's lowest state, which needn't be the real atom's.", "search": "The learned potentials PET-MAD-S v1.6.0 and PET-OMat-S v1.0.0 (with D3) and a third one relaxed 350 random, grown and altered starts, and any that split or came within 4.3 Å of its periodic image was dropped. r²SCAN+rVV10 at 450 eV on a 2×2 k-mesh shifted off Γ began to relax 16 of their low structures, and went on with 8, of which 4 had the full settings. A potential also chose some of the relaxations' steps, but every structure here ends on DFT's own forces (at most 0.06 eV/Å, or 0.08 in the other relaxed methods).", "definitions": "A cluster is heaped if an atom sits on top of others, or stands over 1.2 Å above one and clearly further from the slab, so an upright one counts. Any other is called flat, and can be tilted, puckered or even three-dimensional. Either may be a saddle. One under which a bond of the slab has parted counts apart, as reacted. Reactions, alloying and defects weren't searched for. But for their difference, the energies are of the lower of flat and heaped, and a positive binding is a gain.", "known_errors": "This method missed our own marks against measurements. In r²SCAN+rVV10, dimers' binding on metals had a median error of 47% (0.09 eV; always guessing the measured median gives 34%), too strong in 6 of 14, with the right sign in 10 of 11 changes over 0.1 eV. Lone atoms' binding, nearly all on metals, had a median error of 26% (0.53 eV; always guessing the measured median gives 15%), too strong in 21 of 26, with the right sign in 48 of 62 changes over 0.1 eV. Whether the flat cluster of six is the lower gave the observed wetting in 50 of 59 pairs, and wrongly said 'wets' in 9 and 'does not wet' in 0, while guessing that metals alone are wetted gets 50. No nitride, silica or passivated face was among these. A search of twice the effort from another seed, on 25 random pairs of this sort, ended over 0.1 eV lower for 8 of 129 structures and as much higher for 1 (by at most 1.2 eV, or 11% of that one's binding against free atoms). It found 6 forms that the first hadn't, and missed 3. With a denser mesh (and a metal one layer thicker) or a wider sheet, the binding per atom of 12 clusters of four against free atoms moved by at most 0.09 eV (2%). Heaped less flat moved by at most 0.11 eV (10% of its mean size), but for one case whose new search missed the lowest heap, by 2.0 eV.", "energies_eV": {"heaped less flat, for the whole cluster (positive if flat is lower)": {"r²SCAN+rVV10": 0.25, "PBEsol": 0.03}, "binding per atom, against lone adatoms": {"r²SCAN+rVV10": 0.12, "RPBE": 0.34, "PBEsol": 0.14}, "binding of the last atom, against a lone adatom": {"r²SCAN+rVV10": 0.24, "RPBE": 0.68, "PBEsol": 0.28}, "energy per atom over the bulk metal": {"r²SCAN+rVV10": 1.77, "RPBE": 1.14, "PBEsol": 1.84}, "binding per atom, against free atoms": {"r²SCAN+rVV10": 1.41, "RPBE": 0.87, "PBEsol": 1.24}}, "agreement_on_the_sign": {"heaped less flat, for the whole cluster (positive if flat is lower)": "too close to tell, as a value is within 0.05 eV of zero", "binding per atom, against lone adatoms": "all 3 methods agree"}, "changes_of_form": ["In RPBE the flat cluster became heaped."], "structures_in_r²SCAN+rVV10": {"surface_cell_ang": [[10.35, 0.0], [-5.17, 8.96]], "flat": {"shape": "a line", "raised_atoms": 0, "distances_between_neighbours_ang": [2.65], "each_atom's_nearest_in_the_slab_ang": ["O 2.33", "O 2.34"], "heights_over_the_clean_slab's_highest_atom_but_H_ang": [2.07, 2.01], "largest_move_of_a_slab_atom_but_H_ang": 0.1, "bader_charge_e": 0.75, "atoms'_Hirshfeld_moments_muB": [-0.4, -0.4], "moment_of_the_cell_muB": -0.8, "work_function_eV": 4.63, "binding_within_the_cluster_lifted_off_and_frozen_eV": 1.73, "binding_of_that_frozen_cluster_to_the_slab_eV": 1.08, "distance_to_its_periodic_image_ang": 7.7, "atoms_from_its_middle_ang": ["Ag 0.66 1.15 0.03", "Ag -0.66 -1.15 -0.03"], "nearest_slab_atoms_ang": ["O 1.26 2.18 -1.97", "O -1.31 -2.27 -1.97", "O 1.27 -0.78 -2.01", "O -1.31 0.71 -2.01", "Ti -0.45 -0.78 -3.07"]}, "heaped": {"shape": "a line", "raised_atoms": 1, "distances_between_neighbours_ang": [2.56], "each_atom's_nearest_in_the_slab_ang": ["O 4.08", "O 2.29"], "heights_over_the_clean_slab's_highest_atom_but_H_ang": [3.8, 2.02], "largest_move_of_a_slab_atom_but_H_ang": 0.08, "bader_charge_e": 0.35, "atoms'_Hirshfeld_moments_muB": [0.2, 0.1], "moment_of_the_cell_muB": 0.3, "work_function_eV": 4.92, "binding_within_the_cluster_lifted_off_and_frozen_eV": 1.78, "binding_of_that_frozen_cluster_to_the_slab_eV": 0.78, "distance_to_its_periodic_image_ang": 8.7, "atoms_from_its_middle_ang": ["Ag 0.48 -0.79 0.89", "Ag -0.48 0.79 -0.89"], "nearest_slab_atoms_ang": ["O -1.07 1.78 -2.87", "O 1.52 0.29 -2.90", "O -1.08 -1.21 -2.90", "Ti -0.21 0.28 -3.92"]}}, "lone_adatom": {"binding_against_the_free_atom_eV": {"r²SCAN+rVV10": 1.29, "RPBE": 0.53, "PBEsol": 1.1}, "in_r²SCAN+rVV10": {"each_atom's_nearest_in_the_slab_ang": ["O 2.39, O 2.39, O 2.39"], "heights_over_the_clean_slab's_highest_atom_but_H_ang": [1.74], "largest_move_of_a_slab_atom_but_H_ang": 0.08, "bader_charge_e": 0.73, "atoms'_Hirshfeld_moments_muB": [0.0], "moment_of_the_cell_muB": 0.0, "work_function_eV": 4.26}}, "free_atom's_unpaired_electrons": {"r²SCAN+rVV10": 1.0, "RPBE": 1.0, "PBEsol": 1.0}, "bulk_metal_cohesive_energy_eV": {"r²SCAN+rVV10": 3.17, "RPBE": 2.02, "PBEsol": 3.09}, "clean_slab_in_r²SCAN+rVV10": {"work_function_eV": 5.64}, "run_times": ["relaxations with a learned potential, and not DFT, 6 runs (109 to 110 atoms): 1 to 10 s each on one shared H100.", "search for a cluster's structures on the learned potential PET-MAD-S v1.6.0, 2 runs (109 to 110 atoms): 161 to 204 s each on 8 vCPUs (Intel Xeon).", "search for a cluster's structures on the learned potential PET-OMat-S v1.0.0, 2 runs (109 to 110 atoms): 98 to 144 s each on 8 vCPUs (Intel Xeon).", "r²SCAN+rVV10 points of a first look at a cluster, in the DFT code, 8 runs (109 to 110 atoms): 66 to 73 s each on 8 vCPUs (AMD EPYC).", "r²SCAN+rVV10 points of a first look at a cluster (first steps chosen on PET-MAD-S v1.6.0, corrected to them), in the DFT code, 5 runs (109 to 110 atoms): 77 to 92 s each on 8 vCPUs (AMD EPYC).", "r²SCAN+rVV10 points of a first look at a cluster (first steps chosen on PET-OMat-S v1.0.0, corrected to them), in the DFT code, 11 runs (109 to 110 atoms): 75 to 234 s each on 8 vCPUs (AMD EPYC, Intel Xeon).", "r²SCAN+rVV10 points that relax a cluster (first steps chosen on PET-OMat-S v1.0.0, corrected to them), in the DFT code, 2 runs (109 to 110 atoms): 50 to 88 s each on 8 vCPUs (AMD EPYC).", "r²SCAN+rVV10 points that relax a cluster, with the search for lower states (first steps chosen on PET-MAD-S v1.6.0, corrected to them), in the DFT code, 2 runs (109 to 110 atoms): 387 to 1,236 s each on 32 vCPUs (AMD EPYC).", "r²SCAN+rVV10 points that relax a cluster, with the search for lower states (first steps chosen on PET-OMat-S v1.0.0, corrected to them), in the DFT code, 4 runs (109 to 110 atoms): 419 to 6,531 s each on 32 vCPUs (AMD EPYC, Intel Xeon).", "RPBE points that relax a cluster, with the search for lower states (first steps chosen on PET-MAD-S v1.6.0, corrected to them), in the DFT code, 2 runs (109 to 110 atoms): 742 to 1,086 s each on 32 vCPUs (AMD EPYC, Intel Xeon).", "PBEsol points that relax a cluster, with the search for lower states (first steps chosen on PET-MAD-S v1.6.0, corrected to them), in the DFT code, 2 runs (109 to 110 atoms): 522 to 4,361 s each on 32 vCPUs (Intel Xeon).", "r²SCAN+rVV10 single points of a cluster lifted off its slab, with the search for lower states, in the DFT code, 2 runs (2 atoms): 32 to 38 s each on 8 vCPUs (Intel Xeon).", "RPBE points that relax a cluster, with the search for lower states (first steps chosen on PET-OMat-S v1.0.0, corrected to them), in the DFT code (110 atoms): 3,805 s on 32 vCPUs (Intel Xeon).", "PBEsol points that relax a cluster, with the search for lower states (first steps chosen on PET-OMat-S v1.0.0, corrected to them), in the DFT code (110 atoms): 782 s on 32 vCPUs (AMD EPYC).", "r²SCAN+rVV10 relaxation of a clean slab (108 atoms): 559 s on 16 vCPUs (AMD EPYC).", "test of whether clusters break a slab's bonds, on the learned potential PET-MAD-S v1.6.0 (112 atoms): 402 s on 4 vCPUs (AMD EPYC).", "test of whether clusters break a slab's bonds, on the learned potential PET-OMat-S v1.0.0 (112 atoms): 142 s on 4 vCPUs (AMD EPYC).", "drawing of a cluster's random starts, 14 runs (109 to 114 atoms): 1 to 5 s each on 4 vCPUs (AMD EPYC, Intel Xeon).", "RPBE relaxation of a clean slab, 2 runs (108 atoms): 32 to 301 s each on 16 vCPUs (AMD EPYC).", "PBEsol relaxation of a clean slab, 2 runs (108 atoms): 33 to 298 s each on 16 vCPUs (AMD EPYC).", "r²SCAN+rVV10 single point of a clean slab, with the search for lower states, in the DFT code (108 atoms): 525 s on 16 vCPUs (AMD EPYC).", "r²SCAN+rVV10 states of a free atom in the DFT code (1 atoms): 38 s on 8 vCPUs (AMD EPYC).", "r²SCAN+rVV10 relaxation of a bulk metal in the DFT code (1 atoms): 9 s on 8 vCPUs (AMD EPYC).", "RPBE single point of a clean slab, with the search for lower states, in the DFT code (108 atoms): 273 s on 16 vCPUs (AMD EPYC).", "RPBE states of a free atom in the DFT code (1 atoms): 11 s on 8 vCPUs (AMD EPYC).", "RPBE relaxation of a bulk metal in the DFT code (1 atoms): 8 s on 8 vCPUs (AMD EPYC).", "PBEsol single point of a clean slab, with the search for lower states, in the DFT code (108 atoms): 321 s on 16 vCPUs (AMD EPYC).", "PBEsol states of a free atom in the DFT code (1 atoms): 12 s on 8 vCPUs (AMD EPYC).", "PBEsol relaxation of a bulk metal in the DFT code (1 atoms): 8 s on 8 vCPUs (AMD EPYC)."]}